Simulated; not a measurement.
{"series": "Thermal ALD from Ir(CH2CHCH2)3 and H2O", "what_changes": "the film or its face", "about": "These values are gathered from the members' own records, and the series may have further members that aren't given here. A pair of members is compared in the methods that have both. The methods disagree on it if two put it in opposite orders, each by more than any stated margin, and it's otherwise too close to tell if one is within that margin. Signs are counted likewise. A percentage is null where the mean size is within the margin. Agreement between methods doesn't show that they're right.", "quantities": [{"quantity": "the lowest temperature at which the film grows, limited or not, in K", "methods_and_checks": ["Our own mean-field simulations of thermal ALD on one face of the film, every 25 °C from 50 to 650 °C, with rate constants from plane-wave DFT: rev-vdW-DF2's structures and vibrations, and each functional's single points. Doses are 10 Pa of the precursor for 2 s and 100 Pa of each co-reactant for 10 s. optB88-vdW is close kin to rev-vdW-DF2, and RPBE has no dispersion, which can give a molecule a false barrier to landing. The model has only the film's own surface and buries free carbon only where a quantity says so, so it can miss the decomposition that ends a real window. It assumes that by-products never return, so that an uphill cycle can run, that a dose of Si or B limits itself, and that just one layer of a compound film can react in a cycle, and mixes freely. It also assumes that H and a co-reactant's own species don't crowd the precursor's, though in DFT's layers they do. Many windows rest on that, so a note gives rev-vdW-DF2's value with shared crowding where it differs. Each cycle has its own list of steps, whose choice can change a carbon-bearing precursor's growth hundreds of times, and decide whether there is any. A full layer can jam, since a step's products need their whole size in it, which can give a false lack of growth. Growth can be very sensitive to those sizes: making one residue 7% smaller cut one cycle's a hundredfold, and giving fragments that differ only in H their own sizes, in place of one, moved some onsets by over 200 K, in several functionals alike. Growth counts as the film's where it's near its composition, the precursor doesn't go on depositing with its residues, and no one foreign solid stays favoured, with over one atom a nm² of its foreign elements on the face, through all the doses (in unlimited growth, the precursor's) of the last cycle, or of most of the last ones where they swing. One usually is after some dose, so a real film may be impure. Growth doesn't count as self-limited where a longer dose of the precursor, or of a co-reactant with Al or Zn, was found to raise the deposit steeply, to several layers. All four functionals put every checked deposition from a halide, a carbonyl or RuO4 too far uphill, by about half of its enthalpy's mean size, so a lack of growth, or etching, may be false even where they agree. This model missed our pass mark against published processes (70% of each outcome right, and temperatures within 50 K, better than guessing their median and 75% in order). So did an earlier version, whose cases guided its changes. It ran at its own doses, on flat faces, and is fitted to no case, but wasn't built blind to any. Growth counted, self-limited or not, at any temperature that the paper tried, unless one foreign solid stayed favoured. The figures are rev-vdW-DF2's. Its new cases are too few for a pass. Of 6 processes that grew the metal, it grew it in 3, but all of those are just old cases with one more dose. In 6 that grew an oxide or a nitride, it grew no metal, but nothing else either. For 7 precursors, its temperatures of decomposition were a mean 219 K from the published ones (42% of the absolute temperature; +162 K with its sign), or 120 K (23%; +40 K) if their carbon can become graphite, against 85 K for guessing their median. Many of the published ones are only upper bounds, and one is disputed. On the old cases, which are no test of the changes, it grew the metal in 19 of the 24 that did (RPBE in 4, and rev-vdW-DF2 in 2 if every adsorbate crowds every other), and wrongly in 3 of the 11 that didn't. It was off by 78 K (16%; +58 K) in 18 lowest reported temperatures of growth, against 47 K for guessing, and by 267 K (50%; +255 K) in 8 of decomposition, or 126 K (24%; +37 K) with graphite, against 86 K. Temperatures outside 50 to 650 °C count as those ends, and without graphite 9 of the 15 precursors didn't decompose below 650 °C. Most of the processes that grew the metal burn the ligands of Ru, Rh or Ir, and none confirms the model's growth from a chloride, or of a silicide or an aluminide. The model also missed our pass mark on published processes for Co, Cu, Ni, Pt, W and four nitrides, with no silicide or aluminide among them. They were listed beforehand, but the model was then changed after runs on closely related cycles, and a few weren't calculated. In rev-vdW-DF2 it grew the metal in 13 of 15 that did (7 if every adsorbate crowds every other, and 4 in RPBE), though two of those were only a Cu precursor's own decomposition. The count stayed at 13 until more of nitrogen's steps were added, which made it 14, but that came after these results had been seen, so the gain is no test. It grew the metal in just 2 of 12 more that had been set aside as poorer tests. It grew a conducting nitride in 2 of 10 that did, and only from 450 °C. Of 28 that gave an oxide, another nitride or nothing, it wrongly grew the conductor in 11 (4 with that crowding), and nothing in 14. With O₂ or O₃ as the only co-reactant, all 12 processes of Co, Cu, Ni and W really gave oxides, but it gave the metal in 7. It was off by a mean 122 K (23% of the absolute temperature; +89 K with its sign) in 11 lowest reported temperatures of growth, most of all on the nitrides, against 79 K for guessing their median. In 11 temperatures of decomposition, many only bounds and none on Cu or Ni, it was off by 264 K (51%; +264 K), or 135 K (26%; +84 K) with graphite, against 66 K. Those figures count as 650 °C the 2 that didn't grow below that, and the 7 that didn't decompose (1 with graphite)."], "members": [{"member": "Ir(100)", "note": "With shared crowding, none. At 300 °C rev-vdW-DF2 favours solid C after Ir(CH2CHCH2)3, by 0.77 eV an atom. The model keeps such atoms on top, for another dose to remove, so a real film may be less pure, or that solid. The precursor's carbon has no sink in the model's main runs, so any that stays shuts the face, and limits the growth by assumption. A lack of deposition by the precursor alone, or a window's upper end, is therefore no sign that it's stable. In the other limit, if its carbon can also become graphite with no barrier, which may be too easy, the precursor alone first goes on depositing at 150 °C in rev-vdW-DF2. Only bare C atoms and chains become graphite, so any other fragments can jam the face, and delay that by over 100 K.", "rev-vdW-DF2": 473.0, "r²SCAN+rVV10": 473.0, "optB88-vdW": 473.0, "RPBE": 698.0}, {"member": "Ir(111)", "note": "None up to 923 K in RPBE. With shared crowding, none. The cycles already deposit from 448 K in rev-vdW-DF2 (solid C), 498 K in r²SCAN+rVV10 (solid C) and 448 K in optB88-vdW (solid C), and only the favouring of that solid keeps this from counting. How much of it would form wasn't calculated. At 325 °C rev-vdW-DF2 favours solid C after Ir(CH2CHCH2)3, by 1.13 eV an atom. The model keeps such atoms on top, for another dose to remove, so a real film may be less pure, or that solid. As the precursor lands, a ligand already lets go of much of its hold on the metal, so its binding includes that, and its first barriers aren't those of the whole molecule. Whether a search finds such a form is partly chance, and can make similar precursors' binding differ by over 2 eV. The precursor's carbon has no sink in the model's main runs, so any that stays shuts the face, and limits the growth by assumption. A lack of deposition by the precursor alone, or a window's upper end, is therefore no sign that it's stable. In the other limit, if its carbon can also become graphite with no barrier, which may be too easy, the precursor alone first goes on depositing at 200 °C in rev-vdW-DF2. Only bare C atoms and chains become graphite, so any other fragments can jam the face, and delay that by over 100 K.", "rev-vdW-DF2": 523.0, "r²SCAN+rVV10": 523.0, "optB88-vdW": 498.0}, {"member": "Ir(211)", "note": "None up to 923 K in RPBE. With shared crowding, none. The cycles already deposit from 523 K in rev-vdW-DF2 (solid C), 323 K in r²SCAN+rVV10 (solid C), 323 K in optB88-vdW (solid C) and 523 K in RPBE (solid C), and only the favouring of that solid keeps this from counting. How much of it would form wasn't calculated. At 300 °C rev-vdW-DF2 favours solid C after Ir(CH2CHCH2)3, by 1.23 eV an atom. The model keeps such atoms on top, for another dose to remove, so a real film may be less pure, or that solid. In the model all sites are alike, and each fragment and top has the best place that was found, so on this face every site can act as the step's edge, and the terraces have no paths of their own. As the precursor lands, a ligand already lets go of much of its hold on the metal, so its binding includes that, and its first barriers aren't those of the whole molecule. Whether a search finds such a form is partly chance, and can make similar precursors' binding differ by over 2 eV. The precursor's carbon has no sink in the model's main runs, so any that stays shuts the face, and limits the growth by assumption. A lack of deposition by the precursor alone, or a window's upper end, is therefore no sign that it's stable. In the other limit, if its carbon can also become graphite with no barrier, which may be too easy, the precursor alone first goes on depositing at 50 °C in rev-vdW-DF2. Only bare C atoms and chains become graphite, so any other fragments can jam the face, and delay that by over 100 K. Growth counts as self-limited at 275 to 300 °C in rev-vdW-DF2; 350 °C in r²SCAN+rVV10; 275 to 300 °C in optB88-vdW, though it's unlimited at a lower temperature. Only thresholds tell the two apart, so it may still rise in step with the dose. ", "rev-vdW-DF2": 573.0, "r²SCAN+rVV10": 623.0, "optB88-vdW": 573.0}], "agreement": {"all methods but RPBE": {"on_each_member's_sign": {"agree": 3, "disagree": 0}, "on_each_pair's_order": {"agree": 2, "disagree": 0, "too_close_to_tell": 1}}, "all methods": {"on_each_member's_sign": {"agree": 3, "disagree": 0}, "on_each_pair's_order": {"agree": 2, "disagree": 0, "too_close_to_tell": 1}}, "r²SCAN+rVV10 against rev-vdW-DF2": {"on_each_member's_sign": {"agree": 3, "disagree": 0}, "on_each_pair's_order": {"agree": 3, "disagree": 0}, "mean_difference": 16.7, "mean_absolute_difference_as_percent_of_the_mean_size": 3.2, "mean_absolute_difference_in_changes_between_members_as_percent_of_their_mean_size": 50.0}, "optB88-vdW against rev-vdW-DF2": {"on_each_member's_sign": {"agree": 3, "disagree": 0}, "on_each_pair's_order": {"agree": 2, "disagree": 0, "too_close_to_tell": 1}, "mean_difference": -8.33, "mean_absolute_difference_as_percent_of_the_mean_size": 1.6}}}, {"quantity": "the lowest temperature at which the precursor by itself goes on depositing its metal, or a carbide, nitride, oxide or phosphide of it, in K", "methods_and_checks": ["Our own mean-field simulations of thermal ALD on one face of the film, every 25 °C from 50 to 650 °C, with rate constants from plane-wave DFT: rev-vdW-DF2's structures and vibrations, and each functional's single points. Doses are 10 Pa of the precursor for 2 s and 100 Pa of each co-reactant for 10 s. optB88-vdW is close kin to rev-vdW-DF2, and RPBE has no dispersion, which can give a molecule a false barrier to landing. The model has only the film's own surface and buries free carbon only where a quantity says so, so it can miss the decomposition that ends a real window. It assumes that by-products never return, so that an uphill cycle can run, that a dose of Si or B limits itself, and that just one layer of a compound film can react in a cycle, and mixes freely. It also assumes that H and a co-reactant's own species don't crowd the precursor's, though in DFT's layers they do. Many windows rest on that, so a note gives rev-vdW-DF2's value with shared crowding where it differs. Each cycle has its own list of steps, whose choice can change a carbon-bearing precursor's growth hundreds of times, and decide whether there is any. A full layer can jam, since a step's products need their whole size in it, which can give a false lack of growth. Growth can be very sensitive to those sizes: making one residue 7% smaller cut one cycle's a hundredfold, and giving fragments that differ only in H their own sizes, in place of one, moved some onsets by over 200 K, in several functionals alike. Growth counts as the film's where it's near its composition, the precursor doesn't go on depositing with its residues, and no one foreign solid stays favoured, with over one atom a nm² of its foreign elements on the face, through all the doses (in unlimited growth, the precursor's) of the last cycle, or of most of the last ones where they swing. One usually is after some dose, so a real film may be impure. Growth doesn't count as self-limited where a longer dose of the precursor, or of a co-reactant with Al or Zn, was found to raise the deposit steeply, to several layers. All four functionals put every checked deposition from a halide, a carbonyl or RuO4 too far uphill, by about half of its enthalpy's mean size, so a lack of growth, or etching, may be false even where they agree. This model missed our pass mark against published processes (70% of each outcome right, and temperatures within 50 K, better than guessing their median and 75% in order). So did an earlier version, whose cases guided its changes. It ran at its own doses, on flat faces, and is fitted to no case, but wasn't built blind to any. Growth counted, self-limited or not, at any temperature that the paper tried, unless one foreign solid stayed favoured. The figures are rev-vdW-DF2's. Its new cases are too few for a pass. Of 6 processes that grew the metal, it grew it in 3, but all of those are just old cases with one more dose. In 6 that grew an oxide or a nitride, it grew no metal, but nothing else either. For 7 precursors, its temperatures of decomposition were a mean 219 K from the published ones (42% of the absolute temperature; +162 K with its sign), or 120 K (23%; +40 K) if their carbon can become graphite, against 85 K for guessing their median. Many of the published ones are only upper bounds, and one is disputed. On the old cases, which are no test of the changes, it grew the metal in 19 of the 24 that did (RPBE in 4, and rev-vdW-DF2 in 2 if every adsorbate crowds every other), and wrongly in 3 of the 11 that didn't. It was off by 78 K (16%; +58 K) in 18 lowest reported temperatures of growth, against 47 K for guessing, and by 267 K (50%; +255 K) in 8 of decomposition, or 126 K (24%; +37 K) with graphite, against 86 K. Temperatures outside 50 to 650 °C count as those ends, and without graphite 9 of the 15 precursors didn't decompose below 650 °C. Most of the processes that grew the metal burn the ligands of Ru, Rh or Ir, and none confirms the model's growth from a chloride, or of a silicide or an aluminide. The model also missed our pass mark on published processes for Co, Cu, Ni, Pt, W and four nitrides, with no silicide or aluminide among them. They were listed beforehand, but the model was then changed after runs on closely related cycles, and a few weren't calculated. In rev-vdW-DF2 it grew the metal in 13 of 15 that did (7 if every adsorbate crowds every other, and 4 in RPBE), though two of those were only a Cu precursor's own decomposition. The count stayed at 13 until more of nitrogen's steps were added, which made it 14, but that came after these results had been seen, so the gain is no test. It grew the metal in just 2 of 12 more that had been set aside as poorer tests. It grew a conducting nitride in 2 of 10 that did, and only from 450 °C. Of 28 that gave an oxide, another nitride or nothing, it wrongly grew the conductor in 11 (4 with that crowding), and nothing in 14. With O₂ or O₃ as the only co-reactant, all 12 processes of Co, Cu, Ni and W really gave oxides, but it gave the metal in 7. It was off by a mean 122 K (23% of the absolute temperature; +89 K with its sign) in 11 lowest reported temperatures of growth, most of all on the nitrides, against 79 K for guessing their median. In 11 temperatures of decomposition, many only bounds and none on Cu or Ni, it was off by 264 K (51%; +264 K), or 135 K (26%; +84 K) with graphite, against 66 K. Those figures count as 650 °C the 2 that didn't grow below that, and the 7 that didn't decompose (1 with graphite)."], "members": [{"member": "Ir(100)", "note": "No temperature can be given in rev-vdW-DF2, r²SCAN+rVV10, optB88-vdW and RPBE. The precursor's carbon has no sink in the model's main runs, so any that stays shuts the face, and limits the growth by assumption. A lack of deposition by the precursor alone, or a window's upper end, is therefore no sign that it's stable. In the other limit, if its carbon can also become graphite with no barrier, which may be too easy, the precursor alone first goes on depositing at 150 °C in rev-vdW-DF2. Only bare C atoms and chains become graphite, so any other fragments can jam the face, and delay that by over 100 K."}, {"member": "Ir(111)", "note": "No temperature can be given in RPBE. With shared crowding, 623 K. As the precursor lands, a ligand already lets go of much of its hold on the metal, so its binding includes that, and its first barriers aren't those of the whole molecule. Whether a search finds such a form is partly chance, and can make similar precursors' binding differ by over 2 eV. The precursor's carbon has no sink in the model's main runs, so any that stays shuts the face, and limits the growth by assumption. A lack of deposition by the precursor alone, or a window's upper end, is therefore no sign that it's stable. In the other limit, if its carbon can also become graphite with no barrier, which may be too easy, the precursor alone first goes on depositing at 200 °C in rev-vdW-DF2. Only bare C atoms and chains become graphite, so any other fragments can jam the face, and delay that by over 100 K.", "rev-vdW-DF2": 673.0, "r²SCAN+rVV10": 573.0, "optB88-vdW": 648.0}, {"member": "Ir(211)", "note": "Perhaps lower in rev-vdW-DF2, r²SCAN+rVV10 and optB88-vdW. In the model all sites are alike, and each fragment and top has the best place that was found, so on this face every site can act as the step's edge, and the terraces have no paths of their own. As the precursor lands, a ligand already lets go of much of its hold on the metal, so its binding includes that, and its first barriers aren't those of the whole molecule. Whether a search finds such a form is partly chance, and can make similar precursors' binding differ by over 2 eV. The precursor's carbon has no sink in the model's main runs, so any that stays shuts the face, and limits the growth by assumption. A lack of deposition by the precursor alone, or a window's upper end, is therefore no sign that it's stable. In the other limit, if its carbon can also become graphite with no barrier, which may be too easy, the precursor alone first goes on depositing at 50 °C in rev-vdW-DF2. Only bare C atoms and chains become graphite, so any other fragments can jam the face, and delay that by over 100 K.", "rev-vdW-DF2": 323.0, "r²SCAN+rVV10": 323.0, "optB88-vdW": 323.0, "RPBE": 523.0}], "agreement": {"all methods but RPBE": {"on_each_member's_sign": {"agree": 2, "disagree": 0}, "on_each_pair's_order": {"agree": 1, "disagree": 0}}, "all methods": {"on_each_member's_sign": {"agree": 2, "disagree": 0}, "on_each_pair's_order": {"agree": 1, "disagree": 0}}, "r²SCAN+rVV10 against rev-vdW-DF2": {"on_each_member's_sign": {"agree": 2, "disagree": 0}, "on_each_pair's_order": {"agree": 1, "disagree": 0}, "mean_difference": -50.0, "mean_absolute_difference_as_percent_of_the_mean_size": 10.0, "mean_absolute_difference_in_changes_between_members_as_percent_of_their_mean_size": 28.6}, "optB88-vdW against rev-vdW-DF2": {"on_each_member's_sign": {"agree": 2, "disagree": 0}, "on_each_pair's_order": {"agree": 1, "disagree": 0}, "mean_difference": -12.5, "mean_absolute_difference_as_percent_of_the_mean_size": 2.5, "mean_absolute_difference_in_changes_between_members_as_percent_of_their_mean_size": 7.1}}}, {"quantity": "the lowest temperature at which one dose of the precursor by itself leaves a C atom a nm² in broken ligands, in K", "methods_and_checks": ["Our own mean-field simulations of thermal ALD on one face of the film, every 25 °C from 50 to 650 °C, with rate constants from plane-wave DFT: rev-vdW-DF2's structures and vibrations, and each functional's single points. Doses are 10 Pa of the precursor for 2 s and 100 Pa of each co-reactant for 10 s. optB88-vdW is close kin to rev-vdW-DF2, and RPBE has no dispersion, which can give a molecule a false barrier to landing. The model has only the film's own surface and buries free carbon only where a quantity says so, so it can miss the decomposition that ends a real window. It assumes that by-products never return, so that an uphill cycle can run, that a dose of Si or B limits itself, and that just one layer of a compound film can react in a cycle, and mixes freely. It also assumes that H and a co-reactant's own species don't crowd the precursor's, though in DFT's layers they do. Many windows rest on that, so a note gives rev-vdW-DF2's value with shared crowding where it differs. Each cycle has its own list of steps, whose choice can change a carbon-bearing precursor's growth hundreds of times, and decide whether there is any. A full layer can jam, since a step's products need their whole size in it, which can give a false lack of growth. Growth can be very sensitive to those sizes: making one residue 7% smaller cut one cycle's a hundredfold, and giving fragments that differ only in H their own sizes, in place of one, moved some onsets by over 200 K, in several functionals alike. Growth counts as the film's where it's near its composition, the precursor doesn't go on depositing with its residues, and no one foreign solid stays favoured, with over one atom a nm² of its foreign elements on the face, through all the doses (in unlimited growth, the precursor's) of the last cycle, or of most of the last ones where they swing. One usually is after some dose, so a real film may be impure. Growth doesn't count as self-limited where a longer dose of the precursor, or of a co-reactant with Al or Zn, was found to raise the deposit steeply, to several layers. All four functionals put every checked deposition from a halide, a carbonyl or RuO4 too far uphill, by about half of its enthalpy's mean size, so a lack of growth, or etching, may be false even where they agree. This model missed our pass mark against published processes (70% of each outcome right, and temperatures within 50 K, better than guessing their median and 75% in order). So did an earlier version, whose cases guided its changes. It ran at its own doses, on flat faces, and is fitted to no case, but wasn't built blind to any. Growth counted, self-limited or not, at any temperature that the paper tried, unless one foreign solid stayed favoured. The figures are rev-vdW-DF2's. Its new cases are too few for a pass. Of 6 processes that grew the metal, it grew it in 3, but all of those are just old cases with one more dose. In 6 that grew an oxide or a nitride, it grew no metal, but nothing else either. For 7 precursors, its temperatures of decomposition were a mean 219 K from the published ones (42% of the absolute temperature; +162 K with its sign), or 120 K (23%; +40 K) if their carbon can become graphite, against 85 K for guessing their median. Many of the published ones are only upper bounds, and one is disputed. On the old cases, which are no test of the changes, it grew the metal in 19 of the 24 that did (RPBE in 4, and rev-vdW-DF2 in 2 if every adsorbate crowds every other), and wrongly in 3 of the 11 that didn't. It was off by 78 K (16%; +58 K) in 18 lowest reported temperatures of growth, against 47 K for guessing, and by 267 K (50%; +255 K) in 8 of decomposition, or 126 K (24%; +37 K) with graphite, against 86 K. Temperatures outside 50 to 650 °C count as those ends, and without graphite 9 of the 15 precursors didn't decompose below 650 °C. Most of the processes that grew the metal burn the ligands of Ru, Rh or Ir, and none confirms the model's growth from a chloride, or of a silicide or an aluminide. The model also missed our pass mark on published processes for Co, Cu, Ni, Pt, W and four nitrides, with no silicide or aluminide among them. They were listed beforehand, but the model was then changed after runs on closely related cycles, and a few weren't calculated. In rev-vdW-DF2 it grew the metal in 13 of 15 that did (7 if every adsorbate crowds every other, and 4 in RPBE), though two of those were only a Cu precursor's own decomposition. The count stayed at 13 until more of nitrogen's steps were added, which made it 14, but that came after these results had been seen, so the gain is no test. It grew the metal in just 2 of 12 more that had been set aside as poorer tests. It grew a conducting nitride in 2 of 10 that did, and only from 450 °C. Of 28 that gave an oxide, another nitride or nothing, it wrongly grew the conductor in 11 (4 with that crowding), and nothing in 14. With O₂ or O₃ as the only co-reactant, all 12 processes of Co, Cu, Ni and W really gave oxides, but it gave the metal in 7. It was off by a mean 122 K (23% of the absolute temperature; +89 K with its sign) in 11 lowest reported temperatures of growth, most of all on the nitrides, against 79 K for guessing their median. In 11 temperatures of decomposition, many only bounds and none on Cu or Ni, it was off by 264 K (51%; +264 K), or 135 K (26%; +84 K) with graphite, against 66 K. Those figures count as 650 °C the 2 that didn't grow below that, and the 7 that didn't decompose (1 with graphite)."], "members": [{"member": "Ir(100)", "note": "Perhaps lower in rev-vdW-DF2, r²SCAN+rVV10 and optB88-vdW. The precursor's carbon has no sink in the model's main runs, so any that stays shuts the face, and limits the growth by assumption. A lack of deposition by the precursor alone, or a window's upper end, is therefore no sign that it's stable. In the other limit, if its carbon can also become graphite with no barrier, which may be too easy, the precursor alone first goes on depositing at 150 °C in rev-vdW-DF2. Only bare C atoms and chains become graphite, so any other fragments can jam the face, and delay that by over 100 K.", "rev-vdW-DF2": 323.0, "r²SCAN+rVV10": 323.0, "optB88-vdW": 323.0, "RPBE": 698.0}, {"member": "Ir(111)", "note": "None up to 923 K in RPBE. Perhaps lower in rev-vdW-DF2, r²SCAN+rVV10 and optB88-vdW. As the precursor lands, a ligand already lets go of much of its hold on the metal, so its binding includes that, and its first barriers aren't those of the whole molecule. Whether a search finds such a form is partly chance, and can make similar precursors' binding differ by over 2 eV. The precursor's carbon has no sink in the model's main runs, so any that stays shuts the face, and limits the growth by assumption. A lack of deposition by the precursor alone, or a window's upper end, is therefore no sign that it's stable. In the other limit, if its carbon can also become graphite with no barrier, which may be too easy, the precursor alone first goes on depositing at 200 °C in rev-vdW-DF2. Only bare C atoms and chains become graphite, so any other fragments can jam the face, and delay that by over 100 K.", "rev-vdW-DF2": 323.0, "r²SCAN+rVV10": 323.0, "optB88-vdW": 323.0}, {"member": "Ir(211)", "note": "Perhaps lower in rev-vdW-DF2, r²SCAN+rVV10, optB88-vdW and RPBE. In the model all sites are alike, and each fragment and top has the best place that was found, so on this face every site can act as the step's edge, and the terraces have no paths of their own. As the precursor lands, a ligand already lets go of much of its hold on the metal, so its binding includes that, and its first barriers aren't those of the whole molecule. Whether a search finds such a form is partly chance, and can make similar precursors' binding differ by over 2 eV. The precursor's carbon has no sink in the model's main runs, so any that stays shuts the face, and limits the growth by assumption. A lack of deposition by the precursor alone, or a window's upper end, is therefore no sign that it's stable. In the other limit, if its carbon can also become graphite with no barrier, which may be too easy, the precursor alone first goes on depositing at 50 °C in rev-vdW-DF2. Only bare C atoms and chains become graphite, so any other fragments can jam the face, and delay that by over 100 K.", "rev-vdW-DF2": 323.0, "r²SCAN+rVV10": 323.0, "optB88-vdW": 323.0, "RPBE": 323.0}], "agreement": {"all methods but RPBE": {"on_each_member's_sign": {"agree": 3, "disagree": 0}, "on_each_pair's_order": {"agree": 0, "disagree": 0, "too_close_to_tell": 3}}, "all methods": {"on_each_member's_sign": {"agree": 3, "disagree": 0}, "on_each_pair's_order": {"agree": 0, "disagree": 0, "too_close_to_tell": 3}}, "r²SCAN+rVV10 against rev-vdW-DF2": {"on_each_member's_sign": {"agree": 3, "disagree": 0}, "on_each_pair's_order": {"agree": 0, "disagree": 0, "too_close_to_tell": 3}, "mean_difference": 0.0, "mean_absolute_difference_as_percent_of_the_mean_size": 0.0, "mean_absolute_difference_in_changes_between_members_as_percent_of_their_mean_size": null}, "optB88-vdW against rev-vdW-DF2": {"on_each_member's_sign": {"agree": 3, "disagree": 0}, "on_each_pair's_order": {"agree": 0, "disagree": 0, "too_close_to_tell": 3}, "mean_difference": 0.0, "mean_absolute_difference_as_percent_of_the_mean_size": 0.0, "mean_absolute_difference_in_changes_between_members_as_percent_of_their_mean_size": null}, "RPBE against rev-vdW-DF2": {"on_each_member's_sign": {"agree": 2, "disagree": 0}, "on_each_pair's_order": {"agree": 0, "disagree": 0, "too_close_to_tell": 1}, "mean_difference": 188.0, "mean_absolute_difference_as_percent_of_the_mean_size": 58.0, "mean_absolute_difference_in_changes_between_members_as_percent_of_their_mean_size": null}}}, {"quantity": "the lowest temperature at which the precursor by itself goes on depositing if its carbon can also become graphite with no barrier, in K", "methods_and_checks": ["Our own mean-field simulations of thermal ALD on one face of the film, every 25 °C from 50 to 650 °C, with rate constants from plane-wave DFT: rev-vdW-DF2's structures and vibrations, and each functional's single points. Doses are 10 Pa of the precursor for 2 s and 100 Pa of each co-reactant for 10 s. optB88-vdW is close kin to rev-vdW-DF2, and RPBE has no dispersion, which can give a molecule a false barrier to landing. The model has only the film's own surface and buries free carbon only where a quantity says so, so it can miss the decomposition that ends a real window. It assumes that by-products never return, so that an uphill cycle can run, that a dose of Si or B limits itself, and that just one layer of a compound film can react in a cycle, and mixes freely. It also assumes that H and a co-reactant's own species don't crowd the precursor's, though in DFT's layers they do. Many windows rest on that, so a note gives rev-vdW-DF2's value with shared crowding where it differs. Each cycle has its own list of steps, whose choice can change a carbon-bearing precursor's growth hundreds of times, and decide whether there is any. A full layer can jam, since a step's products need their whole size in it, which can give a false lack of growth. Growth can be very sensitive to those sizes: making one residue 7% smaller cut one cycle's a hundredfold, and giving fragments that differ only in H their own sizes, in place of one, moved some onsets by over 200 K, in several functionals alike. Growth counts as the film's where it's near its composition, the precursor doesn't go on depositing with its residues, and no one foreign solid stays favoured, with over one atom a nm² of its foreign elements on the face, through all the doses (in unlimited growth, the precursor's) of the last cycle, or of most of the last ones where they swing. One usually is after some dose, so a real film may be impure. Growth doesn't count as self-limited where a longer dose of the precursor, or of a co-reactant with Al or Zn, was found to raise the deposit steeply, to several layers. All four functionals put every checked deposition from a halide, a carbonyl or RuO4 too far uphill, by about half of its enthalpy's mean size, so a lack of growth, or etching, may be false even where they agree. This model missed our pass mark against published processes (70% of each outcome right, and temperatures within 50 K, better than guessing their median and 75% in order). So did an earlier version, whose cases guided its changes. It ran at its own doses, on flat faces, and is fitted to no case, but wasn't built blind to any. Growth counted, self-limited or not, at any temperature that the paper tried, unless one foreign solid stayed favoured. The figures are rev-vdW-DF2's. Its new cases are too few for a pass. Of 6 processes that grew the metal, it grew it in 3, but all of those are just old cases with one more dose. In 6 that grew an oxide or a nitride, it grew no metal, but nothing else either. For 7 precursors, its temperatures of decomposition were a mean 219 K from the published ones (42% of the absolute temperature; +162 K with its sign), or 120 K (23%; +40 K) if their carbon can become graphite, against 85 K for guessing their median. Many of the published ones are only upper bounds, and one is disputed. On the old cases, which are no test of the changes, it grew the metal in 19 of the 24 that did (RPBE in 4, and rev-vdW-DF2 in 2 if every adsorbate crowds every other), and wrongly in 3 of the 11 that didn't. It was off by 78 K (16%; +58 K) in 18 lowest reported temperatures of growth, against 47 K for guessing, and by 267 K (50%; +255 K) in 8 of decomposition, or 126 K (24%; +37 K) with graphite, against 86 K. Temperatures outside 50 to 650 °C count as those ends, and without graphite 9 of the 15 precursors didn't decompose below 650 °C. Most of the processes that grew the metal burn the ligands of Ru, Rh or Ir, and none confirms the model's growth from a chloride, or of a silicide or an aluminide. The model also missed our pass mark on published processes for Co, Cu, Ni, Pt, W and four nitrides, with no silicide or aluminide among them. They were listed beforehand, but the model was then changed after runs on closely related cycles, and a few weren't calculated. In rev-vdW-DF2 it grew the metal in 13 of 15 that did (7 if every adsorbate crowds every other, and 4 in RPBE), though two of those were only a Cu precursor's own decomposition. The count stayed at 13 until more of nitrogen's steps were added, which made it 14, but that came after these results had been seen, so the gain is no test. It grew the metal in just 2 of 12 more that had been set aside as poorer tests. It grew a conducting nitride in 2 of 10 that did, and only from 450 °C. Of 28 that gave an oxide, another nitride or nothing, it wrongly grew the conductor in 11 (4 with that crowding), and nothing in 14. With O₂ or O₃ as the only co-reactant, all 12 processes of Co, Cu, Ni and W really gave oxides, but it gave the metal in 7. It was off by a mean 122 K (23% of the absolute temperature; +89 K with its sign) in 11 lowest reported temperatures of growth, most of all on the nitrides, against 79 K for guessing their median. In 11 temperatures of decomposition, many only bounds and none on Cu or Ni, it was off by 264 K (51%; +264 K), or 135 K (26%; +84 K) with graphite, against 66 K. Those figures count as 650 °C the 2 that didn't grow below that, and the 7 that didn't decompose (1 with graphite)."], "members": [{"member": "Ir(100)", "note": "No temperature can be given in RPBE. With shared crowding, 473 K. The precursor's carbon has no sink in the model's main runs, so any that stays shuts the face, and limits the growth by assumption. A lack of deposition by the precursor alone, or a window's upper end, is therefore no sign that it's stable. In the other limit, if its carbon can also become graphite with no barrier, which may be too easy, the precursor alone first goes on depositing at 150 °C in rev-vdW-DF2. Only bare C atoms and chains become graphite, so any other fragments can jam the face, and delay that by over 100 K.", "rev-vdW-DF2": 423.0, "r²SCAN+rVV10": 448.0, "optB88-vdW": 423.0}, {"member": "Ir(111)", "note": "No temperature can be given in RPBE. As the precursor lands, a ligand already lets go of much of its hold on the metal, so its binding includes that, and its first barriers aren't those of the whole molecule. Whether a search finds such a form is partly chance, and can make similar precursors' binding differ by over 2 eV. The precursor's carbon has no sink in the model's main runs, so any that stays shuts the face, and limits the growth by assumption. A lack of deposition by the precursor alone, or a window's upper end, is therefore no sign that it's stable. In the other limit, if its carbon can also become graphite with no barrier, which may be too easy, the precursor alone first goes on depositing at 200 °C in rev-vdW-DF2. Only bare C atoms and chains become graphite, so any other fragments can jam the face, and delay that by over 100 K.", "rev-vdW-DF2": 473.0, "r²SCAN+rVV10": 523.0, "optB88-vdW": 473.0}, {"member": "Ir(211)", "note": "Perhaps lower in rev-vdW-DF2, r²SCAN+rVV10 and optB88-vdW. In the model all sites are alike, and each fragment and top has the best place that was found, so on this face every site can act as the step's edge, and the terraces have no paths of their own. As the precursor lands, a ligand already lets go of much of its hold on the metal, so its binding includes that, and its first barriers aren't those of the whole molecule. Whether a search finds such a form is partly chance, and can make similar precursors' binding differ by over 2 eV. The precursor's carbon has no sink in the model's main runs, so any that stays shuts the face, and limits the growth by assumption. A lack of deposition by the precursor alone, or a window's upper end, is therefore no sign that it's stable. In the other limit, if its carbon can also become graphite with no barrier, which may be too easy, the precursor alone first goes on depositing at 50 °C in rev-vdW-DF2. Only bare C atoms and chains become graphite, so any other fragments can jam the face, and delay that by over 100 K.", "rev-vdW-DF2": 323.0, "r²SCAN+rVV10": 323.0, "optB88-vdW": 323.0, "RPBE": 523.0}], "agreement": {"all methods but RPBE": {"on_each_member's_sign": {"agree": 3, "disagree": 0}, "on_each_pair's_order": {"agree": 3, "disagree": 0}}, "all methods": {"on_each_member's_sign": {"agree": 3, "disagree": 0}, "on_each_pair's_order": {"agree": 3, "disagree": 0}}, "r²SCAN+rVV10 against rev-vdW-DF2": {"on_each_member's_sign": {"agree": 3, "disagree": 0}, "on_each_pair's_order": {"agree": 3, "disagree": 0}, "mean_absolute_difference_as_percent_of_the_mean_size": 6.2, "mean_absolute_difference_in_changes_between_members_as_percent_of_their_mean_size": 33.3}, "optB88-vdW against rev-vdW-DF2": {"on_each_member's_sign": {"agree": 3, "disagree": 0}, "on_each_pair's_order": {"agree": 3, "disagree": 0}, "mean_difference": 0.0, "mean_absolute_difference_as_percent_of_the_mean_size": 0.0, "mean_absolute_difference_in_changes_between_members_as_percent_of_their_mean_size": 0.0}}}, {"quantity": "the width of the film's window of self-limited growth up to 400 °C, in K (25 for each temperature in it)", "methods_and_checks": ["Our own mean-field simulations of thermal ALD on one face of the film, every 25 °C from 50 to 650 °C, with rate constants from plane-wave DFT: rev-vdW-DF2's structures and vibrations, and each functional's single points. Doses are 10 Pa of the precursor for 2 s and 100 Pa of each co-reactant for 10 s. optB88-vdW is close kin to rev-vdW-DF2, and RPBE has no dispersion, which can give a molecule a false barrier to landing. The model has only the film's own surface and buries free carbon only where a quantity says so, so it can miss the decomposition that ends a real window. It assumes that by-products never return, so that an uphill cycle can run, that a dose of Si or B limits itself, and that just one layer of a compound film can react in a cycle, and mixes freely. It also assumes that H and a co-reactant's own species don't crowd the precursor's, though in DFT's layers they do. Many windows rest on that, so a note gives rev-vdW-DF2's value with shared crowding where it differs. Each cycle has its own list of steps, whose choice can change a carbon-bearing precursor's growth hundreds of times, and decide whether there is any. A full layer can jam, since a step's products need their whole size in it, which can give a false lack of growth. Growth can be very sensitive to those sizes: making one residue 7% smaller cut one cycle's a hundredfold, and giving fragments that differ only in H their own sizes, in place of one, moved some onsets by over 200 K, in several functionals alike. Growth counts as the film's where it's near its composition, the precursor doesn't go on depositing with its residues, and no one foreign solid stays favoured, with over one atom a nm² of its foreign elements on the face, through all the doses (in unlimited growth, the precursor's) of the last cycle, or of most of the last ones where they swing. One usually is after some dose, so a real film may be impure. Growth doesn't count as self-limited where a longer dose of the precursor, or of a co-reactant with Al or Zn, was found to raise the deposit steeply, to several layers. All four functionals put every checked deposition from a halide, a carbonyl or RuO4 too far uphill, by about half of its enthalpy's mean size, so a lack of growth, or etching, may be false even where they agree. This model missed our pass mark against published processes (70% of each outcome right, and temperatures within 50 K, better than guessing their median and 75% in order). So did an earlier version, whose cases guided its changes. It ran at its own doses, on flat faces, and is fitted to no case, but wasn't built blind to any. Growth counted, self-limited or not, at any temperature that the paper tried, unless one foreign solid stayed favoured. The figures are rev-vdW-DF2's. Its new cases are too few for a pass. Of 6 processes that grew the metal, it grew it in 3, but all of those are just old cases with one more dose. In 6 that grew an oxide or a nitride, it grew no metal, but nothing else either. For 7 precursors, its temperatures of decomposition were a mean 219 K from the published ones (42% of the absolute temperature; +162 K with its sign), or 120 K (23%; +40 K) if their carbon can become graphite, against 85 K for guessing their median. Many of the published ones are only upper bounds, and one is disputed. On the old cases, which are no test of the changes, it grew the metal in 19 of the 24 that did (RPBE in 4, and rev-vdW-DF2 in 2 if every adsorbate crowds every other), and wrongly in 3 of the 11 that didn't. It was off by 78 K (16%; +58 K) in 18 lowest reported temperatures of growth, against 47 K for guessing, and by 267 K (50%; +255 K) in 8 of decomposition, or 126 K (24%; +37 K) with graphite, against 86 K. Temperatures outside 50 to 650 °C count as those ends, and without graphite 9 of the 15 precursors didn't decompose below 650 °C. Most of the processes that grew the metal burn the ligands of Ru, Rh or Ir, and none confirms the model's growth from a chloride, or of a silicide or an aluminide. The model also missed our pass mark on published processes for Co, Cu, Ni, Pt, W and four nitrides, with no silicide or aluminide among them. They were listed beforehand, but the model was then changed after runs on closely related cycles, and a few weren't calculated. In rev-vdW-DF2 it grew the metal in 13 of 15 that did (7 if every adsorbate crowds every other, and 4 in RPBE), though two of those were only a Cu precursor's own decomposition. The count stayed at 13 until more of nitrogen's steps were added, which made it 14, but that came after these results had been seen, so the gain is no test. It grew the metal in just 2 of 12 more that had been set aside as poorer tests. It grew a conducting nitride in 2 of 10 that did, and only from 450 °C. Of 28 that gave an oxide, another nitride or nothing, it wrongly grew the conductor in 11 (4 with that crowding), and nothing in 14. With O₂ or O₃ as the only co-reactant, all 12 processes of Co, Cu, Ni and W really gave oxides, but it gave the metal in 7. It was off by a mean 122 K (23% of the absolute temperature; +89 K with its sign) in 11 lowest reported temperatures of growth, most of all on the nitrides, against 79 K for guessing their median. In 11 temperatures of decomposition, many only bounds and none on Cu or Ni, it was off by 264 K (51%; +264 K), or 135 K (26%; +84 K) with graphite, against 66 K. Those figures count as 650 °C the 2 that didn't grow below that, and the 7 that didn't decompose (1 with graphite)."], "members": [{"member": "Ir(100)", "note": "With shared crowding, 0 K. The precursor's own deposition leaves 0 K of rev-vdW-DF2's window if its carbon can also become graphite with no barrier. At 300 °C rev-vdW-DF2 favours solid C after Ir(CH2CHCH2)3, by 0.77 eV an atom. The model keeps such atoms on top, for another dose to remove, so a real film may be less pure, or that solid. The precursor's carbon has no sink in the model's main runs, so any that stays shuts the face, and limits the growth by assumption. A lack of deposition by the precursor alone, or a window's upper end, is therefore no sign that it's stable. In the other limit, if its carbon can also become graphite with no barrier, which may be too easy, the precursor alone first goes on depositing at 150 °C in rev-vdW-DF2. Only bare C atoms and chains become graphite, so any other fragments can jam the face, and delay that by over 100 K.", "rev-vdW-DF2": 225.0, "r²SCAN+rVV10": 225.0, "optB88-vdW": 225.0, "RPBE": 0.0}, {"member": "Ir(111)", "note": "With shared crowding, 0 K. The precursor's own deposition leaves 0 K of rev-vdW-DF2's window if its carbon can also become graphite with no barrier. At 325 °C rev-vdW-DF2 favours solid C after Ir(CH2CHCH2)3, by 1.13 eV an atom. The model keeps such atoms on top, for another dose to remove, so a real film may be less pure, or that solid. As the precursor lands, a ligand already lets go of much of its hold on the metal, so its binding includes that, and its first barriers aren't those of the whole molecule. Whether a search finds such a form is partly chance, and can make similar precursors' binding differ by over 2 eV. The precursor's carbon has no sink in the model's main runs, so any that stays shuts the face, and limits the growth by assumption. A lack of deposition by the precursor alone, or a window's upper end, is therefore no sign that it's stable. In the other limit, if its carbon can also become graphite with no barrier, which may be too easy, the precursor alone first goes on depositing at 200 °C in rev-vdW-DF2. Only bare C atoms and chains become graphite, so any other fragments can jam the face, and delay that by over 100 K.", "r²SCAN+rVV10": 75.0, "RPBE": 0.0}, {"member": "Ir(211)", "note": "With shared crowding, 0 K. The precursor's own deposition leaves 0 K of rev-vdW-DF2's window if its carbon can also become graphite with no barrier. At 300 °C rev-vdW-DF2 favours solid C after Ir(CH2CHCH2)3, by 1.23 eV an atom. The model keeps such atoms on top, for another dose to remove, so a real film may be less pure, or that solid. In the model all sites are alike, and each fragment and top has the best place that was found, so on this face every site can act as the step's edge, and the terraces have no paths of their own. As the precursor lands, a ligand already lets go of much of its hold on the metal, so its binding includes that, and its first barriers aren't those of the whole molecule. Whether a search finds such a form is partly chance, and can make similar precursors' binding differ by over 2 eV. The precursor's carbon has no sink in the model's main runs, so any that stays shuts the face, and limits the growth by assumption. A lack of deposition by the precursor alone, or a window's upper end, is therefore no sign that it's stable. In the other limit, if its carbon can also become graphite with no barrier, which may be too easy, the precursor alone first goes on depositing at 50 °C in rev-vdW-DF2. Only bare C atoms and chains become graphite, so any other fragments can jam the face, and delay that by over 100 K. Growth counts as self-limited at 275 to 300 °C in rev-vdW-DF2; 350 °C in r²SCAN+rVV10; 275 to 300 °C in optB88-vdW, though it's unlimited at a lower temperature. Only thresholds tell the two apart, so it may still rise in step with the dose. ", "RPBE": 0.0}]}]}